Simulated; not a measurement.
{"subject": "Segregation of Y to the Σ9 (221)[1-10] symmetric tilt boundary of Cu (fcc)", "series": ["Guests at the Σ9 (221)[1-10] symmetric tilt boundary of Cu (fcc), in which the guest changes", "Y at the grain boundaries of Cu (fcc), in which the boundary changes", "Y at the Σ9 (221)[1-10] symmetric tilt boundary of fcc metals, in which the host changes"], "method": "Plane-wave PAW r²SCAN, at a cutoff of 450 eV, with no spin–orbit coupling, zero-point energy or entropy. The periodic cell has 160 sites and one guest for every 0.77 nm² of the boundary, 9.1 Å from its images. Its size is fixed, and its second boundary, whose atoms are held, is 12.2 Å away. The learned potential PET-MAD proposed forms at the boundary from 21 starts. r²SCAN relaxed 7 of those forms, mostly the likeliest to be lowest. The perfect crystal, in a cell of 108 sites, was searched likewise. The starts had the guest both on sites and in holes, and an atom that it replaces goes to the perfect crystal. A guest beside a vacancy wasn't tried, and a large one may lie lower there. Relaxations ran to 0.015 eV/Å, looser than the program's default, on 5 k-points with a Gaussian smearing of 0.25 eV. Each energy is a single point on 31 k-points, at a smearing of 0.15 eV, with a search for lower electronic states, extrapolated to no smearing. In those the program solves a few k-points and interpolates to the rest, which isn't its default, and the search's trials take a coarser mesh. The other cells' meshes are about as dense. The other methods are such single points on r²SCAN's lowest structures, scaled to their own volume of Cu: PBEsol (360 eV, lengths × 0.9964) and RPBE (360 eV, lengths × 1.0269). Neighbours are an element's atoms up to 1.25 times as far as its nearest. A segregation energy is a form's energy less that of the guest's lowest form in the perfect crystal, so a negative one means that the boundary binds it. Whether the guest would dissolve or precipitate isn't tested.", "known_errors": "In our tests on 14 cases in metals, twice the area moved the lowest segregation energy by 0.04 eV on average (6% of the mean size, and at most 0.20 eV), and the change in the work of separation by 0.05 eV on average (5% of the mean size, and at most 0.39 eV). Harder searches on other potentials found a form over 0.05 eV lower, in the bulk or at the boundary, in none of 40 random cases, and on the faces in 1 of 40.", "lab_check": "This sort missed its lab check, of segregation energies in metals. Differences between guests' enthalpies in one metal were off by 0.43 eV, or 139% of their measured size. The median of three of our higher-energy boundaries stood for a polycrystal. Ours is the lowest site's energy at 0 K, while a measurement is made hot, and averages over many sites.", "clean_boundary": {"method": "r²SCAN", "crystal": "fcc", "sigma": 9, "disorientation_deg": 38.94, "energy_J_m2": 0.876, "excess_volume_A": 0.25, "work_of_separation_J_m2": 2.66, "roomiest_hole_radius_A": 1.96, "roomiest_hole_radius_in_the_bulk_A": 1.79, "repeat_in_coincidence_cells": 1, "found_by": "A search of 1,177 trials on interatomic potentials, ranked by the learned PET-MAD, varied the grains' slide, the boundary's number of atoms and its repeat, at the crystal's composition. r²SCAN relaxed the lowest candidates, and this is the lowest of those that ended soundly, or the simplest that ties with it."}, "in_the_perfect_crystal": [{"form": "in place of Cu", "r²SCAN": {"site_without_the_guest": {"neighbours": "12 Cu at a mean 2.53 Å", "Voronoi_volume_A3": 11.4}, "guest_to_neighbours_A": {"Cu": [2.68, 2.68, 2.68, 2.68, 2.68, 2.68, 2.68, 2.68, 2.68, 2.68, 2.68, 2.68]}, "guest_Voronoi_volume_A3": 13.6, "largest_move_of_the_host_A": 0.15, "guest_Bader_charge_e": 1.51}}], "at_the_boundary": [{"form": "in place of Cu, 0.3 Å from the plane (the roomiest site)", "such_places_per_nm2": 10.43, "r²SCAN": {"site_without_the_guest": {"neighbours": "10 Cu at a mean 2.50 Å", "Voronoi_volume_A3": 12.4}, "guest_off_that_site_A": 0.8, "guest_to_neighbours_A": {"Cu": [2.77, 2.77, 2.77, 2.79, 2.79, 2.79, 2.79, 2.86, 2.89, 2.9, 2.98, 2.99, 3.17, 3.18, 3.21]}, "guest_Voronoi_volume_A3": 16.2, "largest_move_of_the_host_A": 1.56, "guest_Bader_charge_e": 1.68, "segregation_energy_eV": -1.32}}, {"form": "in place of Cu, 2.5 Å from the plane", "such_places_per_nm2": 10.43, "r²SCAN": {"site_without_the_guest": {"neighbours": "12 Cu at a mean 2.54 Å", "Voronoi_volume_A3": 11.5}, "guest_off_that_site_A": 0.91, "guest_to_neighbours_A": {"Cu": [2.73, 2.73, 2.75, 2.75, 2.76, 2.79, 2.79, 2.84, 2.88, 2.99, 3.14, 3.21, 3.22, 3.23, 3.27, 3.32]}, "guest_Voronoi_volume_A3": 16.1, "largest_move_of_the_host_A": 1.18, "guest_Bader_charge_e": 1.66, "segregation_energy_eV": -0.68}}, {"form": "in place of Cu, 1.6 Å from the plane", "such_places_per_nm2": 10.43, "r²SCAN": {"site_without_the_guest": {"neighbours": "12 Cu at a mean 2.58 Å", "Voronoi_volume_A3": 12.1}, "guest_off_that_site_A": 0.4, "guest_to_neighbours_A": {"Cu": [2.61, 2.62, 2.65, 2.66, 2.67, 2.68, 2.83, 2.84, 2.86, 2.86, 2.88, 2.88, 3.04]}, "guest_Voronoi_volume_A3": 14.8, "largest_move_of_the_host_A": 0.35, "guest_Bader_charge_e": 1.57, "segregation_energy_eV": -0.61}}, {"form": "in place of Cu, 2.2 Å from the plane", "such_places_per_nm2": 10.43, "r²SCAN": {"site_without_the_guest": {"neighbours": "11 Cu at a mean 2.52 Å", "Voronoi_volume_A3": 12.0}, "guest_off_that_site_A": 0.49, "guest_to_neighbours_A": {"Cu": [2.6, 2.6, 2.62, 2.62, 2.67, 2.67, 2.79, 2.79, 2.89, 2.9, 3.02, 3.1, 3.1, 3.23]}, "guest_Voronoi_volume_A3": 14.7, "largest_move_of_the_host_A": 0.51, "guest_Bader_charge_e": 1.56, "segregation_energy_eV": -0.49}}, {"form": "in place of Cu, 2.9 Å from the plane (the tightest site)", "such_places_per_nm2": 10.43, "r²SCAN": {"site_without_the_guest": {"neighbours": "12 Cu at a mean 2.52 Å", "Voronoi_volume_A3": 11.3}, "guest_off_that_site_A": 0.39, "guest_to_neighbours_A": {"Cu": [2.64, 2.65, 2.68, 2.69, 2.71, 2.72, 2.75, 2.85, 2.89, 2.89, 2.89, 2.89, 3.01]}, "guest_Voronoi_volume_A3": 15.1, "largest_move_of_the_host_A": 1.69, "guest_Bader_charge_e": 1.59, "segregation_energy_eV": -0.46}}, {"form": "near a site of Cu, whose atom it has pushed into a hole, 0.7 Å from the plane", "such_places_per_nm2": 10.43, "r²SCAN": {"site_without_the_guest": {"neighbours": "10 Cu at a mean 2.50 Å", "Voronoi_volume_A3": 12.4}, "guest_off_that_site_A": 1.4, "guest_to_neighbours_A": {"Cu": [2.64, 2.8, 2.82, 2.86, 2.88, 2.88, 2.91, 3.01, 3.02, 3.05, 3.09, 3.1, 3.11, 3.16]}, "guest_Voronoi_volume_A3": 17.1, "largest_move_of_the_host_but_for_the_pushed_atom_A": 1.48, "guest_Bader_charge_e": 1.72, "segregation_energy_eV": -0.43}}], "lowest_form": {"segregation_energy_eV": {"r²SCAN": -1.32, "PBEsol": -1.29, "RPBE": -1.13}, "agreement": "The methods agree on the sign. In r²SCAN, PBEsol and RPBE the boundary binds the guest. They span 0.19 eV, or 14% of the largest."}, "cohesion": {"method": "The cell is parted at the weakest cut that was found for the clean boundary (others may be as weak) by 13 Å of vacuum, with a dipole correction, and relaxed. The change in the work of separation is the guest's energy on the faces less that in its lowest form at the boundary (Rice and Wang's measure), so a positive one strengthens it and a negative one embrittles it. This is ideal brittle parting, with no plasticity, and it matters only as far as the guest gathers there. r²SCAN relaxed 4 of the potential's forms on the faces.", "lab_check": "This sort passed its lab check, of the sign of a guest's effect on cohesion in metals. Most of those measurements are loose, and the size of the change is unchecked.", "with_the_guest_in_its_lowest_form_on_or_just_under_either_face": {"form": "in place of Cu, in the outermost plane of a face", "r²SCAN": {"site_without_the_guest": {"neighbours": "9 Cu at a mean 2.51 Å"}, "guest_off_that_site_A": 1.12, "guest_to_neighbours_A": {"Cu": [2.78, 2.78, 2.81, 2.81, 2.83, 2.83, 3.07, 3.42, 3.42, 3.43]}, "largest_move_of_the_host_A": 0.08, "guest_Bader_charge_e": 1.67, "change_in_work_function_eV": -0.59, "segregation_energy_eV": -1.96}, "change_in_work_of_separation_eV_per_guest": {"r²SCAN": -0.64, "PBEsol": -0.59, "RPBE": -0.21}, "at_this_coverage": {"r²SCAN": {"J_m2": -0.13, "percent_of_the_clean_work": -5.0}}, "agreement": "The methods agree on the sign. In r²SCAN, PBEsol and RPBE it lowers the work of separation of the boundary. They span 0.43 eV, or 67% of the largest."}, "with_the_guest_left_where_that_cut_finds_it": {"form": "in place of Cu, 0.4 Å beyond the outermost plane of a face", "r²SCAN": {"site_without_the_guest": {"neighbours": "9 Cu at a mean 2.51 Å"}, "guest_off_that_site_A": 0.92, "guest_to_neighbours_A": {"Cu": [2.75, 2.75, 2.76, 2.76, 2.76, 2.76, 3.21, 3.24, 3.24]}, "largest_move_of_the_host_A": 0.15, "guest_Bader_charge_e": 1.62, "change_in_work_function_eV": -0.83, "segregation_energy_eV": -1.63}, "change_in_work_of_separation_eV_per_guest": {"r²SCAN": -0.31, "PBEsol": -0.27, "RPBE": 0.06}, "at_this_coverage": {"r²SCAN": {"J_m2": -0.06, "percent_of_the_clean_work": -2.4}}, "agreement": "The methods disagree on the sign. In r²SCAN and PBEsol it lowers the work of this parting, which isn't the easiest. In RPBE it raises the work of this parting, which isn't the easiest. They span 0.37 eV, or 119% of the largest."}}, "structure": {"about": "The lowest form at the boundary, relaxed in r²SCAN, in Å, from the guest outwards. The boundary is normal to z.", "cell": [[5.057, 7.585, 0.0], [-5.057, 7.585, 0.0], [0.0, 0.0, 24.346]], "atoms": "Y 0.00 0.00 0.00; Cu -2.66 0.29 -0.74; Cu 2.66 0.29 -0.74; Cu 0.00 1.95 1.98; Cu -1.40 -1.88 -1.51; Cu 1.40 -1.88 -1.51; Cu 1.30 2.45 -0.26; Cu -1.30 2.45 -0.26; Cu 0.01 -2.86 0.10; Cu 1.24 -0.26 2.60; Cu -1.25 -0.26 2.60; Cu -2.39 -1.59 0.81; Cu 2.39 -1.60 0.80; Cu 1.25 1.47 -2.52; Cu -1.26 1.47 -2.52; Cu 0.00 -0.62 -3.15; Cu -2.47 1.70 1.79; Cu 2.47 1.71 1.80; Cu 0.00 -2.36 3.09; Cu 2.56 -0.57 -3.16; Cu -2.56 -0.58 -3.15; Cu 0.00 3.62 -1.97; Cu -1.44 -3.74 1.62; Cu 1.45 -3.75 1.63; Cu 0.00 -3.93 -2.07; Cu -0.01 1.05 4.33; Cu -1.22 4.07 1.43; Cu 1.22 4.07 1.43; Cu 3.76 -0.26 2.51; Cu -3.77 -0.26 2.51; Cu 2.53 -2.31 3.23; Cu -2.53 -2.31 3.23; Cu 2.51 3.61 -2.02; Cu -2.51 3.61 -2.02; Cu 1.27 -2.71 -3.82; Cu 3.80 1.53 -2.59; Cu -1.28 -2.71 -3.82; Cu -3.81 1.53 -2.59; Cu -1.31 3.13 3.73; Cu 1.29 3.14 3.74; Cu 2.52 1.01 4.32; Cu -2.54 1.01 4.31; Cu 1.25 0.66 -4.92; Cu -1.27 0.66 -4.92; Cu -0.01 2.76 -4.32; Cu 1.24 -1.07 4.96; Cu -1.26 -1.07 4.96; Cu 1.24 -5.16 -0.27; Cu -1.24 -5.16 -0.27; Cu -0.01 -1.45 -5.54; Cu 2.51 2.77 -4.36; Cu -2.53 2.77 -4.36; Cu -1.23 5.68 -1.27; Cu 1.24 5.68 -1.27; Cu 1.24 -4.52 3.82; Cu -1.26 -4.52 3.81; Cu 0.00 -5.81 1.85; Cu 0.00 6.11 0.83; Cu 0.00 5.28 3.21; Cu 2.53 -1.45 -5.53; Cu -2.55 -1.45 -5.53; Cu 3.79 0.66 -4.94; Cu -3.81 0.66 -4.93; Cu 1.26 4.89 -3.73; Cu -1.27 4.89 -3.73; Cu 3.78 -1.07 4.96; Cu -3.80 -1.07 4.96; Cu -0.01 -3.18 5.52; Cu -0.01 -4.81 -4.39; Cu 1.26 2.29 6.10; Cu -1.28 2.29 6.10; Cu -0.01 0.21 6.72; Cu 2.51 -3.19 5.54; Cu -2.53 -3.19 5.54; Cu -0.02 1.93 -6.70; Cu -0.01 4.39 5.52; Cu 2.51 0.20 6.72; Cu -2.54 0.20 6.72; Cu 1.25 -3.55 -6.16; Cu -1.28 -3.55 -6.16; Cu 0.00 -7.27 -0.74; Cu 1.25 -0.19 -7.28; Cu -1.28 -0.20 -7.28; Cu 2.51 1.93 -6.71; Cu -2.54 1.93 -6.71; Cu 1.25 4.03 -6.11; Cu -1.27 4.04 -6.11; Cu 0.00 6.98 -3.10; Cu 1.24 -1.90 7.31; Cu -1.28 -1.90 7.31; Cu -0.01 -6.61 4.29; Cu 1.24 -5.32 6.13; Cu 3.78 -0.20 -7.29; Cu -1.27 -5.32 6.12; Cu -3.81 -0.20 -7.28; Cu -0.01 6.13 -5.50; Cu -0.02 -2.29 -7.92; Cu 3.78 -1.91 7.31; Cu 2.51 -2.29 -7.91; Cu -2.55 -2.29 -7.91; Cu -0.02 3.55 7.87; Cu 1.24 1.47 8.50; Cu -1.28 1.47 8.50; Cu -0.01 -5.66 -6.72; Cu -0.02 -4.02 7.87; Cu 2.51 3.56 7.88; Cu -2.55 3.56 7.88; Cu -0.02 1.06 -9.03; Cu -0.02 -0.61 9.10; Cu 1.24 3.20 -8.50; Cu -1.28 3.20 -8.50; Cu 1.25 5.68 7.31; Cu 3.77 1.47 8.51; Cu 2.51 1.06 -9.03; Cu -3.81 1.47 8.51; Cu -2.55 1.06 -9.03; Cu 2.51 -0.62 9.10; Cu -2.55 -0.62 9.10; Cu -0.02 5.29 -7.90; Cu 1.24 -4.39 -8.51; Cu -1.29 -4.39 -8.51; Cu 1.24 -1.06 -9.67; Cu -1.29 -1.06 -9.67; Cu -0.01 -7.39 6.73; Cu 1.24 -2.75 9.63; Cu -1.29 -2.75 9.63; Cu 3.77 -1.06 -9.67; Cu -3.82 -1.06 -9.68; Cu -0.02 2.72 10.27; Cu -0.03 -3.12 -10.32; Cu 1.24 4.83 9.62; Cu -1.29 4.83 9.62; Cu 2.50 2.72 10.27; Cu -2.55 2.72 10.27; Cu 1.24 0.68 10.91; Cu -1.29 0.68 10.91; Cu 2.50 -3.12 -10.32; Cu -2.56 -3.12 -10.32; Cu 1.24 2.30 -10.83; Cu -1.29 2.30 -10.83; Cu -0.02 -6.53 -9.04; Cu -0.03 4.47 -10.32; Cu -0.03 0.25 -11.33; Cu -0.02 -4.86 10.27; Cu -0.02 6.96 9.10; Cu -0.03 -1.50 11.42; Cu 3.76 0.68 10.91; Cu -3.82 0.68 10.91; Cu 2.50 0.25 -11.33; Cu -2.56 0.25 -11.33; Cu 2.50 -1.50 11.42; Cu -2.56 -1.50 11.42; Cu 1.24 -5.29 -10.83; Cu -1.29 -5.29 -10.83; Cu 1.24 -3.54 11.92; Cu -1.29 -3.54 11.92; Cu 1.24 4.04 11.92; Cu -1.29 4.04 11.92; Cu -0.03 6.09 11.42; Cu -0.03 -7.34 -11.33"}, "run_times": ["relaxations with the learned potential PET-MAD, which propose the guest's sites, 3 runs (108 to 160 atoms): 93 to 618 s each on 16 vCPUs (AMD EPYC, Intel Xeon).", "r²SCAN relaxation, 5 runs (108 to 160 atoms): 94 to 235 s each on 8 vCPUs (AMD EPYC).", "r²SCAN single point, with a search for lower electronic states, in the DFT code, 2 runs (108 atoms): 354 to 636 s each on 16 vCPUs (AMD EPYC, Intel Xeon).", "PBEsol stresses of the perfect crystal, for its lattice, in the DFT code (1 atoms): 4 s on 16 vCPUs (AMD EPYC).", "PBEsol single point, with a search for lower electronic states, in the DFT code, 2 runs (108 atoms): 319 to 397 s each on 8 vCPUs (AMD EPYC, Intel Xeon).", "RPBE stresses of the perfect crystal, for its lattice, in the DFT code (1 atoms): 5 s on 16 vCPUs (AMD EPYC).", "RPBE single point, with a search for lower electronic states, in the DFT code, 2 runs (108 atoms): 466 to 495 s each on 8 vCPUs (AMD EPYC, Intel Xeon).", "r²SCAN relaxation, 8 runs (160 to 161 atoms): 126 to 493 s each on 16 vCPUs (AMD EPYC, Intel Xeon).", "r²SCAN relaxation, 10 runs (160 to 161 atoms): 13 to 27 s each on one H100.", "r²SCAN single point, with a search for lower electronic states, in the DFT code, 2 runs (160 atoms): 53 to 70 s each on one H200.", "r²SCAN single point, with a search for lower electronic states, in the DFT code, 9 runs (160 to 161 atoms): 56 to 80 s each on one H100.", "PBEsol single point, with a search for lower electronic states, in the DFT code, 3 runs (160 atoms): 27 to 37 s each on one H100.", "PBEsol single point, with a search for lower electronic states, in the DFT code, 2 runs (160 atoms): 25 to 33 s each on one H200.", "RPBE single point, with a search for lower electronic states, in the DFT code, 3 runs (160 atoms): 34 to 43 s each on one H100.", "RPBE single point, with a search for lower electronic states, in the DFT code, 2 runs (160 atoms): 28 to 38 s each on one H200.", "r²SCAN relaxation (160 atoms): 14 s on one H200."]}